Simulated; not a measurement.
{"formula": "Cs5AtCl4", "space_group": "I4/m", "property": "orbital make-up of the electronic states", "method": {"name": "r²SCAN+rVV10, with Löwdin's projections of the states", "program": "our DFT code", "known_error": "In our tests on 61 crystals, our DFT code and VASP agreed within 0.05 eV on a centre and 1 point on a share nine times in ten, but another choice of orbitals often changes a share by 10 to 60% of itself, and typically moves a centre by 0.1 eV, or by 0.3 for an early metal's d and 0.7 for a metal's p."}, "notes": ["Our DFT code projects the states on free atoms' orbitals, made orthogonal by Löwdin's method, and our own script averages over energy, so counts and shares are approximate.", "A shell's centre is the mean energy of the middle 80% of its filled states, over all its element's atoms, and its marks are the means around their 10% and 90% points. Its count includes its share of the bonds, so a formally empty shell has one too.", "Energies are from the valence-band top, and states are counted down to −17 eV. A shell may have gaps between its marks, so its centre is a mean and needn't be a level. Weight in a distant band can pull a mark far out, and the centre too.", "The shares of the highest filled and the lowest empty state are means over any states that are degenerate with them. Those within 0.3 eV can differ, since a flatter band nearby can outweigh that state.", "The empty d shell of Cs isn't projected on, so the other atoms' shares take in part of that weight.", "These states are calculated without spin–orbit coupling, which would split At 6p and Cs 5p.", "The remaining notes are on the crystal's structure and ground state.", "Nearly all the compounds of At from which the hull is built are copies of like elements' compounds, so a missing competing phase is likelier than usual.", "Spin–orbit coupling, left out unless a result names it, is strong in At. In our r²SCAN tests it raised four astatides' formation energies by 0.2 eV per At atom, lowered KAtF₄'s by as much, and narrowed the astatides' gaps by up to 0.9 eV.", "The gap in r²SCAN+rVV10 is typically 20 to 30% too narrow, by our tests.", "With spin–orbit coupling a gap in r²SCAN+rVV10 is usually too narrow, so it needn't be nearer the real one than the gap without."], "caution": "Some of these results are doubtful; see the notes after them.", "values": {"filled_shells": {"Cs 5p": {"electrons_per_atom": 6.0, "centre_eV": -7.01, "lower_mark_eV": -7.2, "upper_mark_eV": -6.9}, "At 6p": {"electrons_per_atom": 5.7, "centre_eV": -0.41, "lower_mark_eV": -0.8, "upper_mark_eV": -0.2}, "Cl 3p": {"electrons_per_atom": 5.8, "centre_eV": -1.32, "lower_mark_eV": -1.5, "upper_mark_eV": -1.2}}, "shares_within_0.3_eV_of_the_valence_band_top_percent": {"At 6p": 92, "Cl 3p": 1, "the rest": 7}, "shares_within_0.3_eV_of_the_conduction_band_bottom_percent": {"Cl 3p": 1, "At 6p": 1, "the rest": 98}, "shares_of_the_highest_filled_state_percent": {"At 6p": 93, "Cl 3p": 1, "the rest": 6}, "shares_of_the_lowest_empty_state_percent": {"the rest": 100}}, "structure": {"cell": {"a": 11.214, "c": 7.201}, "sites": [["Cs", "2a", 0, 0, 0], ["Cs", "8h", 0.1787, 0.3899, 0], ["At", "2b", 0, 0, 0.5], ["Cl", "8h", 0.1097, 0.6988, 0]], "relaxed_in": "r²SCAN+rVV10", "starting_structure": "a guess, made by putting other elements into another crystal's structure, with its cell estimated from like compounds, by learned potentials and a fit to DFT's volumes"}, "ground_state": {"method": "r²SCAN+rVV10", "program": "our DFT code", "energy_above_hull_meV_per_atom": 67, "magnetic_order": "none"}, "notes_on_the_results": {"notes": ["The highest energy at which Cs 5p holds most of the states is −6.86 eV, and the next band begins 5.20 eV above that.", "The rest of the states lies in shells that aren't named, such as most elements' outer s, or in no orbital, as between the atoms. At the conduction-band bottom it is so large that the named shells are a poor description. Most metals' empty p shells aren't projected on, so their neighbours' counts and shares take in part of that weight."]}, "run_times": {"this_property": ["Our DFT code, r²SCAN+rVV10 single point with density of states (10 atoms, 4×4×4 k-mesh, 9×9×9 k-mesh for the density of states): 40 s on 16 vCPUs (Intel Xeon)."]}}